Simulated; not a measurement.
{"material": "P4₂/mnm IrO₂(110) on R-3m SnSb₂Te₄(0001)", "family": "metals on semiconductors and insulators", "design": {"substrate": "SnSb2Te4", "film": "IrO2", "fit": 1}, "method": "One abrupt interface between two stoichiometric slabs in vacuum, at 0 K, with the film strained to the substrate. Indices are on the axes of each space group's standard setting. Each crystal was relaxed beforehand in r²SCAN+rVV10 in VASP. The learned potential PET-MAD ranked its faces and endings, and with D3 chose the arrangement, and but for magnetic metals and some other magnets set the film's thinning and inner displacements and each slab's far face, which DFT holds as they are. r²SCAN+rVV10 in our DFT code (PAW, 480 eV, dipole correction) relaxed up to 6 Å on each side of the interface, and the same atoms of each slab alone, for up to three pairs of endings. The values are those of the pair with the highest work of separation less the cost of its two cuts, which is the potential's less what the bare slabs gain in DFT. Band edges are those of the unstrained bulk crystals in HSE06, plus any spin–orbit shift from r²SCAN in VASP, lined up by the atoms' potentials in each slab's middle, and followed to the interface along any field there.", "check_against_measurements": {"summary": "The barriers were compared with published measurements on 249 pairs, whatever face was measured and with a pair's two barriers related by its measured gap, and were 0.45 eV off for electrons and 0.53 for holes (root mean square), with the largest misses on wide gaps. Their differences between two substrates under one metal beat predicting none, though for electrons only narrowly without the gaps of over 5 eV, but those between two metals on one substrate didn't: they were 0.44 eV off against 0.38, though 70% of those measured at 0.2 eV or more had the right sign. The works were compared with those of 62 pairs, mostly from liquid drops on ceramics or glass and then raised by 28% (the median by which the solid metals' calculated surface energies exceed their liquids' measured surface tensions), and were 0.76 J/m² too high on average, most of all on nitrides, SiC and diamond, and their differences were worse than predicting none (1.04 against 0.54 J/m²). The dipole is unchecked. Where two metals' barriers were calculated to differ by 0.65 eV or more, the measured difference was typically a third of that, so a ranking of metals is the calculation's, and may not hold in real contacts. The 25 electron barriers that were calculated at 0.6 eV or less, with 1.5 eV or more for holes, were 0.5 eV too low on average. About a fifth of the library was added after this comparison: most of its magnets, ordered alloys and semimetals, every crystal of over 24 atoms, and those with Pr, Nd or a noble gas. Eleven electron barriers with those metals, seven of them Cr's, were then 0.77 eV off, or 0.43 without Cr on BN, which was 2.2 eV too low. Three more were stopped unfinished.", "properties": {"electron barrier": {"bar": "missed, with an error in a change of substrate of 0.63 eV, against a bar of 0.40 and 1.31 for predicting no change", "least_change_taken_as_resolved": "0.65 eV"}, "hole barrier": {"bar": "missed, with an error in a change of substrate of 0.80 eV, against a bar of 0.40 and 1.71 for predicting no change", "least_change_taken_as_resolved": "0.8 eV"}}, "failed": {"a barrier's change between two metals on one substrate": "an error of 0.44 eV, against a bar of 0.40 and 0.38 for predicting no change", "work of separation": "an error in a change of 1.04 J/m², against a bar of 0.45 and 0.54 for predicting no change"}}, "known_limit": "Against measurements of liquid metals on crystals with a gap, this method's works of separation did worse than predicting no change. They are those of ideal, clean faces, and can be many times the measured ones, above all on diamond, SiC and nitrides. Our DFT code often warns that a k-mesh, which is shifted off Γ, lacks the crystal's symmetry. For 107 bulk crystals with that warning, the HSE06 gaps were within 0.1 eV of VASP's. Its effect on the slabs is untested.", "warnings": ["Spin–orbit coupling may close or invert SnSb₂Te₄'s gap, which these edges don't allow for, so they may be out by a few tenths of an eV.", "Nothing tests how far the two crystals would react in time, or whether this interface could be grown. Other faces, endings or oxygen contents can give very different values."], "caution": "Some of these results are doubtful; see the notes after them.", "substrate": {"formula": "SnSb2Te4", "space_group": "R-3m", "lattice_lengths_A": [4.333, 4.333, 42.31], "face": "(0001)", "cells_in_the_ending": 1, "outer_planes_before_relaxing": "Te, Sb at 1.7 Å", "on_the_relaxed_bare_face": "each element's outermost atom lies at a depth of 0.0 Å for Te, 1.7 Å for Sb and 5.5 Å for Sn", "hse06_gap_eV": 0.22, "r2scan_rvv10_gap_without_spin_orbit_coupling_eV": 0.43, "spin_orbit_coupling_included": true, "bare_ionisation_energy_eV": 4.79, "bare_electron_affinity_eV": 4.57}, "film": {"formula": "IrO2", "space_group": "P4_2/mnm", "lattice_lengths_A": [4.47, 4.47, 3.159], "face": "(110)", "cells_in_the_ending": 1, "outer_planes_before_relaxing": "O, Ir₂O₂ at 1.2 Å, O at 2.4 Å", "on_the_relaxed_bare_face": "each element's outermost atom lies at a depth of 0.0 Å for O and 1.2 Å for Ir", "note": "The lattice lengths are the unstrained crystal's, and the bare levels the strained film's.", "bare_work_function_eV": 6.02}, "fit": "5 cells of IrO₂(110) on 6 of SnSb₂Te₄(0001), with [1-1-2] along [1-210], in 97.6 Å² and 204 atoms; the film is strained by +0.8% and −3.0% in the plane and +0.6% along its normal", "values": {"electron_barrier_eV": 0.11, "hole_barrier_eV": 0.11, "work_of_separation_J_per_m2": 0.91, "shortest_distance_across_A": 2.03, "interface_dipole_eV": 1.34}, "standard_errors": {"electron_barrier_eV": 0.2, "hole_barrier_eV": 0.2, "interface_dipole_eV": 0.2}, "definitions": {"electron_barrier_eV": "The substrate's conduction edge less the Fermi level.", "hole_barrier_eV": "The Fermi level less the substrate's valence edge.", "work_of_separation_J_per_m2": "The energy to part the interface into two relaxed slabs, with the film still strained.", "shortest_distance_across_A": "The shortest distance between an atom of the substrate and one of the film.", "interface_dipole_eV": "How far joining raises the film's levels against the substrate's, from where a common vacuum level puts them.", "standard_errors": "Rough allowances for tied endings, a field in a slab, charge in r²SCAN's bands or a semimetal's gap on the k-mesh. They aren't statistical, and leave out the method's own error."}, "search": ["the learned potential PET-MAD, with D3's dispersion, relaxed 32 placings, and has a work of separation of 0.82 J/m² for this one", "SnSb₂Te₄ ends, before relaxing and in one cell of its face, in Te, Sb at 1.7 Å", "IrO₂ ends, before relaxing and in one cell of its face, in O, Ir₂O₂ at 1.2 Å, O at 2.4 Å"], "other_endings": [], "bonding": "shortest distance across 2.03 Å (O–Sb, the film's atom first); contacts within 1.17 times their covalent radii and 0.7 Å of both atoms' shortest: O–Sb 1.0 per nm² at 2.03 Å, Ir–Te 4.1 per nm² at 2.68–2.86 Å", "structure": {"cell_A": [[-8.666, 0.0, 0.0], [2.166, -11.257, 0.0], [0.0, 0.0, 53.76]], "symbols": "Te Sb Te Sn Te Sb Te Te Sb Te Sn Te Sb Te Te Sb Te Sn Te Sb Te Te Sb Te Sn Te Sb Te Te Sb Te Sn Te Sb Te Te Sb Te Sn Te Sb Te Te Sb Te Sn Te Sb Te Te Sb Te Sn Te Sb Te Te Sb Te Sn Te Sb Te Te Sb Te Sn Te Sb Te Te Sb Te Sn Te Sb Te Te Sb Te Sn Te Sb Te O Ir Ir O O O O Ir Ir O O O O Ir Ir O O O O Ir Ir O O O O Ir Ir O O O O Ir Ir O O O O Ir Ir O O O O Ir Ir O O O O Ir Ir O O O O Ir Ir O O O O Ir Ir O O O O Ir Ir O O O O Ir Ir O O O O Ir Ir O O O O Ir Ir O O O O Ir Ir O O O O Ir Ir O O O O Ir Ir O O O O Ir Ir O O O O Ir Ir O O O", "substrate_atoms": 84, "positions_from_the_learned_potential_A": [[-2.16, -6.25, 7.4], [-4.33, -7.5, 9.07], [-4.33, -5.0, 11.05], [-2.17, -6.25, 12.92], [-4.33, -7.5, 14.8], [-4.33, -5.0, 16.78], [-2.17, -6.25, 18.44], [-4.33, -7.5, 21.51], [-4.33, -5.0, 23.17], [-2.17, -6.25, 25.15], [-4.33, -7.5, 27.03], [-4.37, -4.87, 28.84], [-2.19, -6.38, 30.73], [-2.17, -3.92, 32.23], [-4.33, -2.5, 7.4], [-6.5, -3.75, 9.07], [-6.5, -1.25, 11.05], [-4.33, -2.5, 12.92], [-6.5, -3.75, 14.8], [-6.5, -1.25, 16.78], [-4.33, -2.5, 18.44], [-6.5, -3.75, 21.51], [-6.5, -1.25, 23.17], [-4.33, -2.5, 25.15], [-6.5, -3.75, 27.03], [-6.52, -1.22, 28.78], [-4.29, -2.52, 30.81], [-1.83, -10.96, 32.88], [-6.5, -6.25, 7.4], [0.0, -7.5, 9.07], [-0.0, -5.0, 11.05], [-6.5, -6.25, 12.92], [0.0, -7.5, 14.8], [-0.0, -5.0, 16.78], [-6.5, -6.25, 18.44], [0.0, -7.5, 21.51], [0.0, -5.0, 23.17], [-6.5, -6.25, 25.15], [-0.0, -7.5, 27.03], [0.08, -5.07, 28.89], [-6.64, -6.28, 30.77], [-6.79, -3.71, 32.85], [0.0, -2.5, 7.4], [-2.16, -3.75, 9.07], [-2.17, -1.25, 11.05], [0.0, -2.5, 12.92], [-2.17, -3.75, 14.8], [-2.17, -1.25, 16.78], [-0.0, -2.5, 18.44], [-2.17, -3.75, 21.51], [-2.17, -1.25, 23.17], [-0.0, -2.5, 25.15], [-2.17, -3.75, 27.03], [-2.25, -1.3, 28.89], [0.02, -2.58, 30.95], [-0.72, -0.59, 32.86], [0.0, -10.0, 7.4], [-2.16, -11.25, 9.07], [-2.17, -8.75, 11.05], [-0.0, -10.01, 12.92], [-2.17, -11.26, 14.8], [-2.17, -8.76, 16.78], [-0.0, -10.01, 18.44], [-2.17, -11.26, 21.51], [-2.17, -8.76, 23.17], [-0.0, -10.01, 25.15], [-4.33, -0.0, 27.03], [-2.18, -8.88, 28.84], [-0.16, -9.89, 30.74], [-0.08, -7.48, 32.3], [-4.33, -10.0, 7.4], [-6.5, -11.25, 9.07], [-6.5, -8.75, 11.05], [-4.33, -10.01, 12.92], [-6.5, -11.26, 14.8], [-6.5, -8.76, 16.78], [-4.33, -10.01, 18.44], [-6.5, -11.26, 21.51], [-6.5, -8.76, 23.17], [-4.33, -10.01, 25.15], [0.0, 0.0, 27.03], [-6.43, -8.67, 28.88], [-4.63, -9.99, 32.36], [-3.84, -7.31, 33.03], [-0.87, -10.07, 46.36], [-5.19, -1.05, 45.11], [0.22, -11.19, 45.2], [-3.26, -1.35, 45.22], [-4.96, -3.02, 45.25], [-0.86, -10.07, 43.93], [-5.26, -1.12, 43.19], [-0.89, -10.1, 41.98], [-4.15, -2.22, 41.98], [-5.46, -3.63, 41.96], [-2.83, -0.81, 42.01], [-5.23, -1.09, 40.75], [-0.9, -10.1, 40.02], [-5.23, -1.09, 38.8], [0.19, -11.22, 38.76], [-3.3, -1.37, 38.78], [-5.01, -3.06, 38.8], [-0.84, -10.05, 37.52], [-5.25, -1.09, 36.86], [-0.95, -10.13, 35.5], [-4.15, -2.23, 35.62], [-5.46, -3.64, 35.62], [-2.83, -0.83, 35.56], [-5.23, -1.1, 34.38], [-3.03, -7.82, 46.36], [-5.19, -10.06, 45.11], [-1.94, -8.94, 45.2], [-3.26, -10.35, 45.22], [-7.12, -0.77, 45.25], [-3.03, -7.81, 43.93], [-5.26, -10.13, 43.19], [-3.06, -7.85, 41.98], [-4.15, -11.23, 41.98], [-7.62, -1.38, 41.96], [-2.83, -9.82, 42.01], [-5.23, -10.1, 40.75], [-3.06, -7.85, 40.02], [-5.23, -10.1, 38.79], [-1.97, -8.97, 38.78], [-3.29, -10.38, 38.77], [-7.17, -0.81, 38.79], [-3.03, -7.85, 37.56], [-5.27, -10.13, 36.85], [-3.09, -7.83, 35.56], [-4.15, -11.25, 35.63], [-7.62, -1.4, 35.5], [-2.87, -9.81, 35.58], [-5.17, -10.07, 34.32], [-0.87, -1.06, 46.36], [-3.03, -3.31, 45.11], [0.22, -2.18, 45.2], [-1.09, -3.6, 45.22], [-2.79, -5.27, 45.25], [-0.86, -1.06, 43.93], [-3.09, -3.37, 43.19], [-0.89, -1.09, 41.98], [-1.98, -4.47, 41.98], [-3.29, -5.88, 41.96], [-0.67, -3.06, 42.01], [-3.06, -3.34, 40.75], [-0.9, -1.1, 40.02], [-3.07, -3.34, 38.8], [0.18, -2.22, 38.77], [-1.13, -3.63, 38.79], [-2.83, -5.31, 38.8], [-0.91, -1.12, 37.52], [-3.06, -3.34, 36.87], [-0.89, -1.09, 35.48], [-1.97, -4.47, 35.64], [-3.3, -5.87, 35.68], [-0.67, -3.06, 35.46], [-3.14, -3.42, 34.44], [-7.37, -3.32, 46.36], [-0.86, -5.56, 45.11], [-6.27, -4.43, 45.2], [1.07, -5.85, 45.22], [-0.62, -7.52, 45.25], [-7.36, -3.31, 43.93], [-0.93, -5.62, 43.19], [-7.39, -3.34, 41.98], [0.19, -6.72, 41.98], [-1.13, -8.13, 41.96], [-7.17, -5.32, 42.01], [-0.89, -5.6, 40.75], [-7.4, -3.35, 40.02], [-0.89, -5.6, 38.8], [-6.32, -4.46, 38.78], [1.04, -5.88, 38.78], [-0.66, -7.57, 38.8], [-7.42, -3.34, 37.54], [-0.89, -5.6, 36.86], [-7.39, -3.37, 35.51], [0.17, -6.73, 35.61], [-1.15, -8.14, 35.43], [-7.17, -5.33, 35.61], [-0.91, -5.59, 34.41], [-5.2, -5.57, 46.36], [1.31, -7.81, 45.11], [-4.11, -6.68, 45.2], [-5.43, -8.1, 45.22], [1.54, -9.77, 45.25], [-5.2, -5.56, 43.93], [1.24, -7.88, 43.19], [-5.23, -5.59, 41.98], [-6.31, -8.97, 41.98], [1.04, -10.38, 41.96], [-5.0, -7.57, 42.01], [1.27, -7.85, 40.75], [-5.23, -5.6, 40.02], [1.28, -7.85, 38.79], [-4.13, -6.73, 38.79], [-5.45, -8.13, 38.78], [1.51, -9.82, 38.8], [-5.22, -5.58, 37.61], [1.23, -7.89, 36.85], [-5.24, -5.6, 35.67], [-6.34, -8.96, 35.61], [1.01, -10.38, 35.45], [-5.02, -7.57, 35.74], [1.34, -7.76, 34.39]], "relaxed_positions_A": [[-2.16, -6.25, 7.4], [-4.33, -7.5, 9.07], [-4.33, -5.0, 11.05], [-2.17, -6.25, 12.92], [-4.33, -7.5, 14.8], [-4.33, -5.0, 16.78], [-2.17, -6.25, 18.44], [-4.33, -7.5, 21.51], [-4.33, -5.0, 23.17], [-2.17, -6.25, 25.15], [-4.33, -7.5, 27.03], [-4.35, -4.91, 28.87], [-2.19, -6.33, 30.76], [-2.15, -3.9, 32.27], [-4.33, -2.5, 7.4], [-6.5, -3.75, 9.07], [-6.5, -1.25, 11.05], [-4.33, -2.5, 12.92], [-6.5, -3.75, 14.8], [-6.5, -1.25, 16.78], [-4.33, -2.5, 18.44], [-6.5, -3.75, 21.51], [-6.5, -1.25, 23.17], [-4.33, -2.5, 25.15], [-6.5, -3.75, 27.03], [-6.51, -1.22, 28.81], [-4.2, -2.51, 30.76], [-1.8, -10.97, 32.92], [-6.5, -6.25, 7.4], [0.0, -7.5, 9.07], [-0.0, -5.0, 11.05], [-6.5, -6.25, 12.92], [0.0, -7.5, 14.8], [0.0, -5.0, 16.78], [-6.5, -6.25, 18.44], [0.0, -7.5, 21.51], [0.0, -5.0, 23.17], [-6.5, -6.25, 25.15], [0.0, -7.5, 27.03], [0.04, -5.06, 28.92], [-6.72, -6.26, 30.79], [-6.73, -3.72, 32.87], [0.0, -2.5, 7.4], [-2.16, -3.75, 9.07], [-2.17, -1.25, 11.05], [0.0, -2.5, 12.92], [-2.17, -3.75, 14.8], [-2.17, -1.25, 16.78], [0.0, -2.5, 18.44], [-2.17, -3.75, 21.51], [-2.17, -1.25, 23.17], [0.0, -2.5, 25.15], [-2.17, -3.75, 27.03], [-2.2, -1.31, 28.9], [0.06, -2.57, 31.01], [-0.66, -0.55, 32.89], [0.0, -10.0, 7.4], [-2.16, -11.25, 9.07], [-2.17, -8.75, 11.05], [0.0, -10.01, 12.92], [-2.17, -11.26, 14.8], [-2.17, -8.76, 16.78], [0.0, -10.01, 18.44], [-2.17, -11.26, 21.51], [-2.17, -8.76, 23.17], [0.0, -10.01, 25.15], [-4.33, 0.0, 27.03], [-2.25, -8.88, 28.89], [-0.21, -9.85, 30.73], [-0.1, -7.5, 32.34], [-4.33, -10.0, 7.4], [-6.5, -11.25, 9.07], [-6.5, -8.75, 11.05], [-4.33, -10.01, 12.92], [-6.5, -11.26, 14.8], [-6.5, -8.76, 16.78], [-4.33, -10.01, 18.44], [-6.5, -11.26, 21.51], [-6.5, -8.76, 23.17], [-4.33, -10.01, 25.15], [0.0, 0.0, 27.03], [-6.42, -8.69, 28.93], [-4.58, -9.96, 32.42], [-3.89, -7.22, 33.08], [-0.87, -10.07, 46.38], [-5.19, -1.06, 45.13], [0.22, -11.19, 45.22], [-3.26, -1.35, 45.24], [-4.96, -3.02, 45.27], [-0.87, -10.07, 43.95], [-5.26, -1.13, 43.21], [-0.9, -10.1, 42.0], [-4.15, -2.23, 42.0], [-5.46, -3.63, 41.98], [-2.84, -0.82, 42.03], [-5.23, -1.1, 40.77], [-0.9, -10.11, 40.04], [-5.24, -1.09, 38.82], [0.19, -11.23, 38.79], [-3.3, -1.38, 38.81], [-5.01, -3.06, 38.82], [-0.86, -10.07, 37.55], [-5.24, -1.09, 36.88], [-0.94, -10.12, 35.52], [-4.15, -2.23, 35.67], [-5.45, -3.64, 35.66], [-2.84, -0.84, 35.59], [-5.25, -1.12, 34.43], [-3.04, -7.82, 46.38], [-5.19, -10.06, 45.13], [-1.94, -8.94, 45.22], [-3.26, -10.36, 45.24], [-7.13, -0.77, 45.27], [-3.03, -7.82, 43.95], [-5.26, -10.13, 43.21], [-3.06, -7.85, 42.0], [-4.15, -11.23, 42.0], [-7.63, -1.38, 41.98], [-2.84, -9.82, 42.03], [-5.23, -10.1, 40.77], [-3.07, -7.85, 40.04], [-5.23, -10.11, 38.81], [-1.97, -8.98, 38.8], [-3.29, -10.39, 38.8], [-7.17, -0.82, 38.81], [-3.04, -7.86, 37.59], [-5.27, -10.13, 36.86], [-3.09, -7.83, 35.59], [-4.15, -11.25, 35.66], [-7.61, -1.4, 35.55], [-2.87, -9.82, 35.62], [-5.15, -10.06, 34.36], [-0.87, -1.07, 46.38], [-3.03, -3.31, 45.13], [0.22, -2.19, 45.22], [-1.1, -3.6, 45.24], [-2.79, -5.27, 45.27], [-0.87, -1.07, 43.95], [-3.09, -3.38, 43.21], [-0.9, -1.1, 42.0], [-1.98, -4.48, 42.0], [-3.29, -5.88, 41.98], [-0.67, -3.07, 42.03], [-3.06, -3.35, 40.77], [-0.9, -1.1, 40.04], [-3.07, -3.35, 38.82], [0.18, -2.22, 38.79], [-1.13, -3.64, 38.81], [-2.83, -5.32, 38.82], [-0.91, -1.12, 37.55], [-3.05, -3.34, 36.88], [-0.89, -1.09, 35.5], [-1.97, -4.47, 35.65], [-3.29, -5.86, 35.73], [-0.66, -3.07, 35.5], [-3.14, -3.39, 34.48], [-7.37, -3.32, 46.38], [-0.86, -5.56, 45.13], [-6.28, -4.44, 45.22], [1.07, -5.85, 45.24], [-0.63, -7.52, 45.27], [-7.37, -3.32, 43.95], [-0.93, -5.63, 43.21], [-7.4, -3.35, 42.0], [0.18, -6.73, 42.0], [-1.13, -8.13, 41.98], [-7.17, -5.32, 42.03], [-0.9, -5.6, 40.77], [-7.4, -3.35, 40.04], [-0.9, -5.6, 38.81], [-6.33, -4.47, 38.81], [1.04, -5.89, 38.81], [-0.67, -7.57, 38.82], [-7.42, -3.35, 37.56], [-0.89, -5.6, 36.87], [-7.38, -3.37, 35.53], [0.17, -6.73, 35.63], [-1.15, -8.13, 35.49], [-7.17, -5.34, 35.63], [-0.91, -5.59, 34.43], [-5.2, -5.57, 46.38], [1.31, -7.81, 45.13], [-4.11, -6.69, 45.22], [-5.43, -8.11, 45.24], [1.54, -9.78, 45.27], [-5.2, -5.57, 43.95], [1.24, -7.88, 43.21], [-5.23, -5.6, 42.0], [-6.32, -8.98, 42.0], [1.04, -10.39, 41.98], [-5.0, -7.57, 42.03], [1.27, -7.85, 40.77], [-5.23, -5.6, 40.04], [1.27, -7.86, 38.81], [-4.14, -6.73, 38.81], [-5.46, -8.14, 38.81], [1.5, -9.83, 38.81], [-5.23, -5.59, 37.62], [1.23, -7.89, 36.86], [-5.23, -5.61, 35.69], [-6.34, -8.96, 35.64], [1.01, -10.37, 35.51], [-5.03, -7.57, 35.78], [1.35, -7.79, 34.43]], "largest_force_eV_per_A": 0.043}, "notes_on_the_results": {"warnings": ["The Fermi level has reached r²SCAN's own valence band, whose carriers hold it back, so the barriers are less sure. The edges are read just behind the relaxed atoms.", "The joined cell has rearranged, moving an atom of Sb in SnSb₂Te₄ by 1.6 Å, and another search could end elsewhere.", "The crystals have begun to react or mix, and the values include that. These atoms have lost at least half of their shortest bonds to their own crystal, and are bonded to the other: 1 Sb of SnSb₂Te₄ (from Te to O)."]}, "run_times": ["structure search with the learned potential PET-MAD and D3 (204 atoms): 493 s on 16 vCPUs (Intel Xeon).", "r²SCAN+rVV10 potentials and edges of a bulk crystal in our DFT code (7 atoms): 6 s on 16 vCPUs (AMD EPYC).", "HSE06 band edges of a bulk crystal in our DFT code (7 atoms): 11 s on 16 vCPUs (AMD EPYC).", "r²SCAN+rVV10 relaxation of a slab in our DFT code, 3 runs (84 to 204 atoms): 148 to 922 s each on 16 vCPUs (AMD EPYC, Intel Xeon).", "r²SCAN+rVV10 single point of a slab in our DFT code (204 atoms): 665 s on 60 vCPUs (Intel Xeon).", "r²SCAN+rVV10 single point of a slab in our DFT code, 2 runs (84 to 120 atoms): 203 to 435 s each on 16 vCPUs (Intel Xeon)."]}